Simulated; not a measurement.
{"formula": "FrTaBr6", "space_group": "C2/c", "property": "Bader charges", "method": {"name": "r²SCAN+rVV10, with Bader's analysis of the density", "program": "our DFT code", "known_error": "In our tests on over 100 crystals, our DFT code's and VASP's mean charges of an element differed by 0.01 e in the median, and by about 0.3 e at most, in perchlorates, where our DFT code's match a calculation with all the electrons."}, "notes": ["A Bader charge is not an oxidation state: in a salt it's usually smaller, and in an alloy it also counts how the atoms share the space.", "Our own script averages the atoms' charges, and gives any maximum of the density on a bond between two like atoms of a non-metal or metalloid to those atoms.", "The values leave out spin–orbit coupling.", "The remaining notes are on the crystal's structure and ground state.", "Nearly all the compounds of Fr from which the hull is built are copies of like elements' compounds, so a missing competing phase is likelier than usual.", "The gap of a halide in r²SCAN+rVV10 is typically 25 to 35% too narrow, by our tests.", "With spin–orbit coupling a gap in r²SCAN+rVV10 is usually too narrow, so it needn't be nearer the real one than the gap without."], "values": {"mean_charges_e": {"Fr": 0.88, "Ta": 2.33, "Br": -0.53}, "mean_basin_volumes_Å3": {"Fr": 40.8, "Ta": 12.1, "Br": 35.6}}, "structure": {"cell": {"a": 12.762, "b": 6.607, "c": 12.892, "beta": 101.48}, "sites": [["Fr", "4e", 0, 0.1019, 0.25], ["Ta", "4c", 0.25, 0.25, 0], ["Br", "8f", 0.0776, 0.3951, 0.8966], ["Br", "8f", 0.1512, 0.0621, 0.538], ["Br", "8f", 0.2141, 0.4159, 0.1656]], "relaxed_in": "r²SCAN+rVV10", "starting_structure": "a guess, made by putting other elements into another crystal's structure, with its cell estimated from like compounds, by learned potentials and a fit to DFT's volumes"}, "ground_state": {"method": "r²SCAN+rVV10", "program": "our DFT code", "energy_above_hull_meV_per_atom": 0, "magnetic_order": "none"}, "run_times": {"this_property": ["Our DFT code, r²SCAN+rVV10 single point with Bader charges (16 atoms, 72 k-points): 27 s on 16 vCPUs (Intel Xeon)."]}}